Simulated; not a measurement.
{"formula": "La3Pd", "space_group": "Pnma", "property": "Bader charges", "method": {"name": "r²SCAN, with Bader's analysis of the density", "program": "our DFT code", "known_error": "In our tests on over 100 crystals, our DFT code's and VASP's mean charges of an element differed by 0.01 e in the median, and by about 0.3 e at most, in perchlorates, where our DFT code's match a calculation with all the electrons."}, "notes": ["Sites are numbered by element in the order of the structure's list, and are given only where an element's atoms differ by 0.05 e or more.", "A Bader charge is not an oxidation state: in a salt it's usually smaller, and in an alloy it also counts how the atoms share the space.", "Our own script averages the atoms' charges, and gives any maximum of the density on a bond between two like atoms of a non-metal or metalloid to those atoms.", "Electrons between the atoms, as in an electride, count as an atom's unless the density has a maximum there."], "values": {"mean_charges_e": {"La": 0.62, "Pd": -1.85}, "charges_of_unlike_sites_e": {"La1": 0.68, "La2": 0.58}, "mean_basin_volumes_Å3": {"La": 32.4, "Pd": 31.7}}, "structure": {"cell": {"a": 7.334, "b": 10.387, "c": 6.769}, "sites": [["La", "4c", 0.0211, 0.25, 0.1459], ["La", "8d", 0.1687, 0.061, 0.6717], ["Pd", "4c", 0.3752, 0.25, 0.9223]], "relaxed_in": "r²SCAN", "starting_structure": "a guess, made by putting other elements into another crystal's structure, and relaxing or resizing it with learned potentials"}, "ground_state": {"method": "r²SCAN", "program": "our DFT code", "energy_above_hull_meV_per_atom": 8, "magnetic_order": "none"}, "run_times": {"this_property": ["Our DFT code, r²SCAN single point with Bader charges (16 atoms, 180 k-points): 24 s on 16 vCPUs (AMD EPYC)."]}}